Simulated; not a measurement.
{"formula": "Fr2RaI4", "space_group": "C2/m", "property": "orbital make-up of the electronic states", "method": {"name": "r²SCAN+rVV10, with Löwdin's projections of the states", "program": "our DFT code", "known_error": "In our tests on 61 crystals, our DFT code and VASP agreed within 0.05 eV on a centre and 1 point on a share nine times in ten, but another choice of orbitals often changes a share by 10 to 60% of itself, and typically moves a centre by 0.1 eV, or by 0.3 for an early metal's d and 0.7 for a metal's p."}, "notes": ["Our DFT code projects the states on free atoms' orbitals, made orthogonal by Löwdin's method, and our own script averages over energy, so counts and shares are approximate.", "A shell's centre is the mean energy of the middle 80% of its filled states, over all its element's atoms, and its marks are the means around their 10% and 90% points. Its count includes its share of the bonds, so a formally empty shell has one too.", "Energies are from the valence-band top, and states are counted down to −17 eV. A shell may have gaps between its marks, so its centre is a mean and needn't be a level. Weight in a distant band can pull a mark far out, and the centre too.", "The shares of the highest filled and the lowest empty state are means over any states that are degenerate with them. Those within 0.3 eV can differ, since a flatter band nearby can outweigh that state.", "The empty d shell of Ra is projected on for the shares, and not for the counts.", "The d shell of Ra is wide enough to take in part of the neighbours' states, so its weight in the filled states can be too high.", "These states are calculated without spin–orbit coupling, which would split I 5p.", "The remaining notes are on the crystal's structure and ground state.", "Nearly all the compounds of Fr and Ra from which the hull is built are copies of like elements' compounds, so a missing competing phase is likelier than usual.", "The gap of a halide in r²SCAN+rVV10 is typically 25 to 35% too narrow, by our tests.", "With spin–orbit coupling a gap in r²SCAN+rVV10 is usually too narrow, so it needn't be nearer the real one than the gap without."], "caution": "Some of these results are doubtful; see the notes after them.", "values": {"filled_shells": {"I 5p": {"electrons_per_atom": 5.7, "centre_eV": -0.89, "lower_mark_eV": -1.6, "upper_mark_eV": -0.3}}, "shares_within_0.3_eV_of_the_valence_band_top_percent": {"I 5p": 97, "Ra 6d": 1, "the rest": 2}, "shares_within_0.3_eV_of_the_conduction_band_bottom_percent": {"Ra 6d": 58, "I 5p": 2, "the rest": 40}, "shares_of_the_highest_filled_state_percent": {"I 5p": 98, "the rest": 2}, "shares_of_the_lowest_empty_state_percent": {"Ra 6d": 69, "I 5p": 1, "the rest": 30}}, "structure": {"cell": {"a": 14.55, "b": 5.317, "c": 10.557, "beta": 114.28}, "sites": [["Fr", "4i", 0.3489, 0, 0.3342], ["Ra", "2a", 0, 0, 0], ["I", "4i", 0.0722, 0, 0.3593], ["I", "4i", 0.3279, 0, 0.9298]], "relaxed_in": "r²SCAN+rVV10", "starting_structure": "a guess, made by putting other elements into another crystal's structure, with its cell estimated from like compounds, by learned potentials and a fit to DFT's volumes"}, "ground_state": {"method": "r²SCAN+rVV10", "program": "our DFT code", "energy_above_hull_meV_per_atom": 55, "magnetic_order": "none"}, "notes_on_the_results": {"notes": ["The rest of the states lies in shells that aren't named, such as most elements' outer s, or in no orbital, as between the atoms. At the conduction-band bottom it is so large that the named shells are a poor description. Most metals' empty p shells aren't projected on, so their neighbours' counts and shares take in part of that weight."]}, "run_times": {"this_property": ["Our DFT code, r²SCAN+rVV10 single point with density of states, 2 runs (7 atoms, 6×6×6 k-mesh, 12×12×12 k-mesh for the density of states): 1.9 to 2.3 min each on 16 vCPUs (Intel Xeon).", "Of these, the runs added for the analysis of the shells (methods run: r²SCAN+rVV10) used 36 vCPU-minutes.", "Of these, the runs added for the analysis of the band edges (methods run: r²SCAN+rVV10) used 31 vCPU-minutes.", "A calculation may also rest on runs that weren't added for it."]}}